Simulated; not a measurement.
{"formula": "EuLuF5", "space_group": "C2/c", "property": "magnetic ground state among collinear orders", "method": {"name": "r²SCAN", "program": "dft", "known_error": "On compounds whose moments are Eu's in our tests, it told rightly whether a magnet has a net moment or is an antiferromagnet in 40 of 65, gave a net moment to 25 of the 51 antiferromagnets, and gave moments to all 6 that have no magnetic order. Its competing phases and elements may have used any of our builds. Put on one zero, their energies agreed within 0.13 meV per atom in nine of ten, but about one magnetic run in fifty ended in another state."}, "notes": ["The moments are spins alone, and a site's is that within a sphere whose radius is about 0.4 of its atom's shortest bond.", "r²SCAN can make the volume of a compound of divalent Eu 5% too small.", "r²SCAN puts europium's filled 4f states too high, so the real gap may be much wider than r²SCAN's."], "caution": "Some of these results are doubtful; see the notes after them.", "structure": {"cell": {"a": 4.267, "b": 15.496, "c": 5.61, "beta": 93.04}, "sites": [["Eu", "4e", 0, 0.1745, 0.25], ["Lu", "4e", 0, 0.4241, 0.25], ["F", "4e", 0, 0.8776, 0.25], ["F", "8f", 0.01, 0.3118, 0.0032], ["F", "8f", 0.2331, 0.4633, 0.6002]], "relaxed_in": "r²SCAN", "starting_structure": "a guess, made by putting other elements into another crystal's structure, and relaxing or resizing it with learned potentials"}, "values": {"magnetic_order": "ferromagnetic", "kind_of_order_is_decided_in_this_method": false, "net_moment_μB_per_formula_unit": 7.0, "magnetisation_T": 0.88, "site_moments_μB": {"Eu": 6.8}, "list_of_orders": [{"order": "parallel spins", "energy_meV_per_magnetic_atom": 0}, {"order": "spins opposed in none of the Eu–Eu pairs at 4.15 Å, none at 5.61 Å and all at 6.09 Å", "energy_meV_per_magnetic_atom": 0.1}, {"order": "spins opposed in all of the Eu–Eu pairs at 4.15 Å, none at 5.61 Å and none at 6.09 Å", "energy_meV_per_magnetic_atom": 0.4}, {"order": "spins opposed in half of the Eu–Eu pairs at 4.15 Å, none at 5.61 Å and none at 6.09 Å", "energy_meV_per_magnetic_atom": 0.4}, {"order": "spins opposed in half of the Eu–Eu pairs at 4.15 Å, all at 5.61 Å and half at 6.09 Å", "energy_meV_per_magnetic_atom": 0.4}]}, "ground_state": {"method": "r²SCAN", "program": "dft", "energy_above_hull_meV_per_atom": 0}, "notes_on_the_results": {"notes": ["By their coarse meshes of k-points, the list's energies can be several meV off.", "The lowest orders that were compared lie within 1 meV per magnetic atom of each other, so in this method the crystal would order only below about 10 K, if at all, unless other pairs of spins couple more strongly.", "The magnetic order is undecided, since the lowest states are too close to rank with confidence. One of them has opposed spins and no net moment, and the values are for another. The pairs that F bridges at over 140° are Eu–F–Eu at 5.61 Å (148°).", "This is the lowest state found from nine collinear starts. The list's distances and energies, per Eu, are from rougher runs with fewer k-points, on the structure relaxed from parallel spins. With the full k-points, and relaxed only where that promised a gain, the best other state lies 0.1 meV per Eu higher. The gap depends on the order: in r²SCAN and on the same k-points, another state, with opposed spins and no net moment, has a gap that is 0.11 eV wider. The list leaves out further states, from +0.4 up."]}}